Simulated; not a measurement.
{"formula": "Fr2Li3GaO4", "space_group": "Ibam", "property": "band gap", "method": {"name": "HSE06, without phonons or spin–orbit coupling, but for the values that name the coupling", "program": "dft", "known_error": "In our tests on crystals other than halides to which it gave 4 to 6 eV, HSE06 missed 14 measured band gaps by 0.4 eV on average, nearly always too narrow, and 28 edges of absorption by as much, either way."}, "notes": ["The change that spin–orbit coupling makes to the gap is from HSE06 made self-consistent with it.", "The remaining notes are on the crystal's structure and ground state.", "Nearly all the compounds of Fr from which the hull is built are copies of like elements' compounds, so a missing competing phase is likelier than usual."], "structure": {"cell": {"a": 5.1, "b": 10.149, "c": 12.049}, "sites": [["Fr", "8j", 0.2419, 0.1267, 0], ["Li", "4a", 0, 0, 0.25], ["Li", "8g", 0, 0.2409, 0.25], ["Ga", "4b", 0.5, 0, 0.25], ["O", "16k", 0.2317, 0.3829, 0.1794]], "relaxed_in": "r²SCAN", "starting_structure": "a guess, made by putting other elements into another crystal's structure, with its cell estimated from like compounds, by learned potentials and a fit to DFT's volumes"}, "values": {"band_gap_eV": 4.81, "gap_type": "direct", "valence_top_at": "Γ", "conduction_bottom_at": "Γ", "least_direct_gap_eV": 4.81, "band_gap_with_spin_orbit_eV": 4.72, "least_direct_gap_with_spin_orbit_eV": 4.72}, "ground_state": {"method": "r²SCAN", "program": "dft", "energy_above_hull_meV_per_atom": 0, "band_gap_eV": 4.04, "band_gap_with_spin_orbit_eV": 3.98, "magnetic_order": "none"}, "run_times": {"this_property": ["HSE06 single point with band energies (20 atoms, 24 k-points, bands at 2 k-points): 13 s on 32 vCPUs (Intel Xeon).", "HSE06 single point (20 atoms, 24 k-points): 22 s on 16 vCPUs (Intel Xeon).", "HSE06+SOC single point (20 atoms, 24 k-points): 36 min on 32 vCPUs (Intel Xeon).", "Together these used 20 vCPU-hours."]}}